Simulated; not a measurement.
{"material": "Fm-3m Au(111) on P4₂/mnm TiO₂(110)", "family": "metals on semiconductors and insulators", "design": {"substrate": "TiO2", "film": "Au", "fit": 1}, "method": "One abrupt interface between two stoichiometric slabs in vacuum, at 0 K, with the film strained to the substrate. Indices are on the axes of each space group's standard setting. Each crystal was relaxed beforehand in r²SCAN+rVV10 in VASP. The learned potential PET-MAD ranked its faces and endings, and with D3 chose the arrangement, and but for magnetic metals and some other magnets set the film's thinning and inner displacements and each slab's far face, which DFT holds as they are. r²SCAN+rVV10 in our DFT code (PAW, 480 eV, dipole correction) relaxed up to 6 Å on each side of the interface, and the same atoms of each slab alone, for up to three pairs of endings. The values are those of the pair with the highest work of separation less the cost of its two cuts, which is the potential's less what the bare slabs gain in DFT. Band edges are those of the unstrained bulk crystals in HSE06, plus any spin–orbit shift from r²SCAN in VASP, lined up by the atoms' potentials in each slab's middle, and followed to the interface along any field there.", "check_against_measurements": {"summary": "The barriers were compared with published measurements on 249 pairs, whatever face was measured and with a pair's two barriers related by its measured gap, and were 0.45 eV off for electrons and 0.53 for holes (root mean square), with the largest misses on wide gaps. Their differences between two substrates under one metal beat predicting none, though for electrons only narrowly without the gaps of over 5 eV, but those between two metals on one substrate didn't: they were 0.44 eV off against 0.38, though 70% of those measured at 0.2 eV or more had the right sign. The works were compared with those of 62 pairs, mostly from liquid drops on ceramics or glass and then raised by 28% (the median by which the solid metals' calculated surface energies exceed their liquids' measured surface tensions), and were 0.76 J/m² too high on average, most of all on nitrides, SiC and diamond, and their differences were worse than predicting none (1.04 against 0.54 J/m²). The dipole is unchecked. Where two metals' barriers were calculated to differ by 0.65 eV or more, the measured difference was typically a third of that, so a ranking of metals is the calculation's, and may not hold in real contacts. The 25 electron barriers that were calculated at 0.6 eV or less, with 1.5 eV or more for holes, were 0.5 eV too low on average. About a fifth of the library was added after this comparison: most of its magnets, ordered alloys and semimetals, every crystal of over 24 atoms, and those with Pr, Nd or a noble gas. Eleven electron barriers with those metals, seven of them Cr's, were then 0.77 eV off, or 0.43 without Cr on BN, which was 2.2 eV too low. Three more were stopped unfinished.", "properties": {"electron barrier": {"bar": "missed, with an error in a change of substrate of 0.63 eV, against a bar of 0.40 and 1.31 for predicting no change", "least_change_taken_as_resolved": "0.65 eV"}, "hole barrier": {"bar": "missed, with an error in a change of substrate of 0.80 eV, against a bar of 0.40 and 1.71 for predicting no change", "least_change_taken_as_resolved": "0.8 eV"}}, "failed": {"a barrier's change between two metals on one substrate": "an error of 0.44 eV, against a bar of 0.40 and 0.38 for predicting no change", "work of separation": "an error in a change of 1.04 J/m², against a bar of 0.45 and 0.54 for predicting no change"}}, "warnings": ["Nothing tests how far the two crystals would react in time, or whether this interface could be grown. Other faces, endings or oxygen contents can give very different values."], "caution": "Some of these results are doubtful; see the notes after them.", "substrate": {"formula": "TiO2", "space_group": "P4_2/mnm", "lattice_lengths_A": [4.587, 4.587, 2.957], "face": "(110)", "cells_in_the_ending": 1, "outer_planes_before_relaxing": "O, Ti₂O₂ at 1.3 Å, O at 2.5 Å", "on_the_relaxed_bare_face": "each element's outermost atom lies at a depth of 0.0 Å for O and 1.1 Å for Ti", "hse06_gap_eV": 3.37, "r2scan_rvv10_gap_without_spin_orbit_coupling_eV": 2.21, "spin_orbit_coupling_included": false, "bare_ionisation_energy_eV": 8.07, "bare_electron_affinity_eV": 4.69}, "film": {"formula": "Au", "space_group": "Fm-3m", "lattice_lengths_A": [4.112, 4.112, 4.112], "face": "(111)", "cells_in_the_ending": 1, "outer_planes_before_relaxing": "Au, Au at 2.4 Å", "note": "The lattice lengths are the unstrained crystal's, and the bare levels the strained film's.", "bare_work_function_eV": 5.25}, "fit": "8 cells of Au(111) on 3 of TiO₂(110), with [10-1] along [001], in 57.6 Å² and 148 atoms; the film is strained by +1.7% and −3.4% in the plane and +1.2% along its normal", "values": {"electron_barrier_eV": 0.58, "hole_barrier_eV": 2.8, "work_of_separation_J_per_m2": 0.57, "shortest_distance_across_A": 2.48, "interface_dipole_eV": -0.02}, "standard_errors": {"electron_barrier_eV": 0.2, "hole_barrier_eV": 0.2, "interface_dipole_eV": 0.2}, "definitions": {"electron_barrier_eV": "The substrate's conduction edge less the Fermi level.", "hole_barrier_eV": "The Fermi level less the substrate's valence edge.", "work_of_separation_J_per_m2": "The energy to part the interface into two relaxed slabs, with the film still strained.", "shortest_distance_across_A": "The shortest distance between an atom of the substrate and one of the film.", "interface_dipole_eV": "How far joining raises the film's levels against the substrate's, from where a common vacuum level puts them.", "standard_errors": "Rough allowances for tied endings, a field in a slab, charge in r²SCAN's bands or a semimetal's gap on the k-mesh. They aren't statistical, and leave out the method's own error."}, "search": ["the learned potential PET-MAD, with D3's dispersion, relaxed 32 placings, and has a work of separation of 0.62 J/m² for this one", "TiO₂ ends, before relaxing and in one cell of its face, in O, Ti₂O₂ at 1.3 Å, O at 2.5 Å"], "other_endings": [], "bonding": "shortest distance across 2.48 Å (Au–O, the film's atom first); contacts within 1.17 times their covalent radii and 0.7 Å of both atoms' shortest: none", "structure": {"cell_A": [[2.957, 0.0, 0.0], [0.0, 19.463, 0.0], [0.0, 0.0, 44.8]], "symbols": "O Ti Ti O O O O Ti Ti O O O O Ti Ti O O O O Ti Ti O O O O Ti Ti O O O O Ti Ti O O O O Ti Ti O O O O Ti Ti O O O O Ti Ti O O O O Ti Ti O O O O Ti Ti O O O O Ti Ti O O O O Ti Ti O O O O Ti Ti O O O O Ti Ti O O O O Ti Ti O O O O Ti Ti O O O O Ti Ti O O O Au Au Au Au Au Au Au Au Au Au Au Au Au Au Au Au Au Au Au Au Au Au Au Au Au Au Au Au Au Au Au Au Au Au Au Au Au Au Au Au", "substrate_atoms": 108, "positions_from_the_learned_potential_A": [[0.01, 19.46, 7.1], [0.0, 3.24, 8.56], [1.5, 0.0, 8.16], [1.48, 2.03, 8.23], [1.48, 4.46, 8.24], [0.0, 0.0, 9.64], [0.0, 3.24, 10.36], [0.01, 19.46, 11.49], [1.48, 3.24, 11.71], [1.48, 5.19, 11.6], [1.48, 1.3, 11.6], [0.0, 3.24, 12.89], [0.0, 0.0, 13.59], [0.0, 3.24, 14.86], [1.48, 0.0, 14.86], [1.48, 1.97, 14.86], [1.48, 4.51, 14.86], [0.0, 0.0, 16.13], [0.0, 3.24, 16.84], [0.0, 0.0, 18.11], [1.48, 3.24, 18.11], [1.48, 5.22, 18.11], [1.48, 1.27, 18.11], [0.0, 3.24, 19.38], [0.0, 0.0, 20.08], [0.0, 3.31, 21.38], [1.48, 0.08, 21.25], [1.48, 1.96, 21.35], [1.48, 4.54, 21.36], [0.0, 0.0, 22.63], [0.02, 3.23, 23.29], [0.0, 19.46, 24.43], [1.51, 3.24, 24.67], [1.48, 5.26, 24.71], [1.48, 1.22, 24.72], [0.03, 3.24, 25.81], [0.01, 6.48, 7.1], [0.0, 9.73, 8.56], [1.5, 6.49, 8.16], [1.48, 8.51, 8.23], [1.48, 10.95, 8.24], [0.0, 6.49, 9.64], [0.0, 9.73, 10.36], [0.01, 6.49, 11.49], [1.48, 9.73, 11.71], [1.48, 11.67, 11.6], [1.48, 7.79, 11.6], [0.0, 9.73, 12.89], [0.0, 6.49, 13.59], [0.0, 9.73, 14.86], [1.48, 6.49, 14.86], [1.48, 8.46, 14.86], [1.48, 11.0, 14.86], [0.0, 6.49, 16.13], [0.0, 9.73, 16.84], [0.0, 6.49, 18.11], [1.48, 9.73, 18.11], [1.48, 11.71, 18.11], [1.48, 7.76, 18.11], [0.0, 9.73, 19.38], [0.0, 6.49, 20.08], [2.95, 9.8, 21.39], [1.48, 6.57, 21.25], [1.48, 8.45, 21.35], [1.48, 11.03, 21.36], [0.0, 6.5, 22.62], [2.95, 9.72, 23.3], [0.0, 6.49, 24.43], [1.45, 9.73, 24.68], [1.47, 11.74, 24.71], [1.48, 7.71, 24.74], [2.94, 9.76, 25.83], [0.01, 12.97, 7.1], [0.0, 16.22, 8.56], [1.5, 12.98, 8.16], [1.48, 15.0, 8.23], [1.48, 17.44, 8.24], [0.0, 12.98, 9.64], [0.0, 16.22, 10.36], [0.01, 12.97, 11.49], [1.48, 16.22, 11.71], [1.48, 18.16, 11.6], [1.48, 14.27, 11.6], [0.0, 16.22, 12.89], [0.0, 12.98, 13.59], [0.0, 16.22, 14.86], [1.48, 12.98, 14.86], [1.48, 14.95, 14.86], [1.48, 17.49, 14.86], [0.0, 12.98, 16.13], [0.0, 16.22, 16.84], [0.0, 12.98, 18.11], [1.48, 16.22, 18.11], [1.48, 18.19, 18.11], [1.48, 14.25, 18.11], [0.0, 16.22, 19.38], [0.0, 12.98, 20.08], [2.95, 16.28, 21.39], [1.47, 13.06, 21.26], [1.48, 14.94, 21.35], [1.48, 17.52, 21.36], [2.95, 12.98, 22.62], [2.95, 16.22, 23.31], [2.95, 12.97, 24.43], [1.46, 16.22, 24.68], [1.47, 18.23, 24.73], [1.47, 14.2, 24.72], [2.94, 16.18, 25.83], [2.46, 18.63, 37.7], [2.46, 0.8, 35.23], [0.98, 19.46, 32.83], [2.46, 18.66, 30.46], [2.42, 0.82, 27.98], [0.99, 16.2, 37.7], [0.98, 17.83, 35.23], [2.46, 17.03, 32.83], [1.01, 16.23, 30.44], [0.98, 17.91, 28.05], [2.46, 13.77, 37.7], [2.46, 15.4, 35.23], [0.98, 14.59, 32.83], [2.49, 13.8, 30.41], [2.52, 15.41, 28.06], [0.99, 11.33, 37.7], [0.98, 12.96, 35.23], [2.46, 12.16, 32.83], [1.01, 11.38, 30.43], [1.02, 12.99, 27.94], [2.46, 8.9, 37.7], [2.46, 10.53, 35.23], [0.98, 9.73, 32.83], [2.46, 8.93, 30.45], [2.5, 10.57, 28.07], [0.99, 6.47, 37.7], [0.98, 8.1, 35.23], [2.46, 7.3, 32.83], [0.96, 6.49, 30.45], [0.97, 8.09, 28.05], [2.46, 4.04, 37.7], [2.46, 5.66, 35.23], [0.98, 4.86, 32.83], [2.41, 4.07, 30.44], [2.43, 5.72, 27.98], [0.99, 1.6, 37.7], [0.98, 3.23, 35.23], [2.46, 2.43, 32.83], [0.96, 1.63, 30.44], [0.9, 3.27, 28.1]], "relaxed_positions_A": [[0.01, 19.46, 7.1], [0.0, 3.24, 8.56], [1.5, 0.0, 8.16], [1.48, 2.03, 8.23], [1.48, 4.46, 8.24], [0.0, 0.0, 9.64], [0.0, 3.24, 10.36], [0.01, 19.46, 11.49], [1.48, 3.24, 11.71], [1.48, 5.19, 11.6], [1.48, 1.3, 11.6], [0.0, 3.24, 12.89], [0.0, 0.0, 13.59], [0.0, 3.24, 14.86], [1.48, 0.0, 14.86], [1.48, 1.97, 14.86], [1.48, 4.51, 14.86], [0.0, 0.0, 16.13], [0.0, 3.24, 16.84], [0.0, 0.0, 18.11], [1.48, 3.24, 18.11], [1.48, 5.22, 18.11], [1.48, 1.27, 18.11], [0.0, 3.24, 19.38], [0.0, 0.0, 20.08], [0.0, 3.27, 21.41], [1.48, 0.03, 21.28], [1.48, 1.95, 21.35], [1.48, 4.54, 21.35], [0.0, -0.0, 22.65], [0.02, 3.24, 23.29], [0.01, 19.46, 24.46], [1.52, 3.24, 24.7], [1.49, 5.26, 24.72], [1.49, 1.23, 24.73], [0.04, 3.25, 25.81], [0.01, 6.48, 7.1], [0.0, 9.73, 8.56], [1.5, 6.49, 8.16], [1.48, 8.51, 8.23], [1.48, 10.95, 8.24], [0.0, 6.49, 9.64], [0.0, 9.73, 10.36], [0.01, 6.49, 11.49], [1.48, 9.73, 11.71], [1.48, 11.67, 11.6], [1.48, 7.79, 11.6], [0.0, 9.73, 12.89], [0.0, 6.49, 13.59], [0.0, 9.73, 14.86], [1.48, 6.49, 14.86], [1.48, 8.46, 14.86], [1.48, 11.0, 14.86], [0.0, 6.49, 16.13], [0.0, 9.73, 16.84], [0.0, 6.49, 18.11], [1.48, 9.73, 18.11], [1.48, 11.71, 18.11], [1.48, 7.76, 18.11], [0.0, 9.73, 19.38], [0.0, 6.49, 20.08], [2.95, 9.75, 21.41], [1.48, 6.51, 21.28], [1.48, 8.44, 21.35], [1.48, 11.03, 21.35], [0.0, 6.5, 22.65], [2.95, 9.73, 23.3], [0.01, 6.49, 24.46], [1.46, 9.73, 24.71], [1.47, 11.75, 24.72], [1.48, 7.72, 24.75], [2.94, 9.75, 25.83], [0.01, 12.97, 7.1], [0.0, 16.22, 8.56], [1.5, 12.98, 8.16], [1.48, 15.0, 8.23], [1.48, 17.44, 8.24], [0.0, 12.98, 9.64], [0.0, 16.22, 10.36], [0.01, 12.97, 11.49], [1.48, 16.22, 11.71], [1.48, 18.16, 11.6], [1.48, 14.27, 11.6], [0.0, 16.22, 12.89], [0.0, 12.98, 13.59], [0.0, 16.22, 14.86], [1.48, 12.98, 14.86], [1.48, 14.95, 14.86], [1.48, 17.49, 14.86], [0.0, 12.98, 16.13], [0.0, 16.22, 16.84], [0.0, 12.98, 18.11], [1.48, 16.22, 18.11], [1.48, 18.19, 18.11], [1.48, 14.25, 18.11], [0.0, 16.22, 19.38], [0.0, 12.98, 20.08], [2.95, 16.24, 21.42], [1.48, 13.0, 21.28], [1.48, 14.93, 21.35], [1.48, 17.51, 21.35], [2.96, 12.98, 22.64], [2.95, 16.22, 23.31], [2.95, 12.97, 24.46], [1.46, 16.22, 24.71], [1.48, 18.23, 24.75], [1.47, 14.2, 24.73], [2.94, 16.2, 25.83], [2.45, 18.6, 37.75], [2.45, 0.76, 35.29], [0.97, 19.42, 32.89], [2.45, 18.65, 30.53], [2.41, 0.84, 28.07], [0.97, 16.16, 37.75], [0.97, 17.79, 35.29], [2.44, 16.99, 32.89], [1.0, 16.21, 30.51], [0.96, 17.92, 28.15], [2.45, 13.73, 37.75], [2.45, 15.36, 35.29], [0.97, 14.56, 32.89], [2.47, 13.78, 30.49], [2.51, 15.43, 28.15], [0.97, 11.3, 37.75], [0.97, 12.93, 35.29], [2.44, 12.13, 32.89], [0.99, 11.36, 30.51], [1.02, 13.01, 28.02], [2.45, 8.87, 37.75], [2.45, 10.49, 35.29], [0.97, 9.69, 32.89], [2.44, 8.92, 30.51], [2.5, 10.59, 28.15], [0.97, 6.43, 37.75], [0.97, 8.06, 35.29], [2.44, 7.26, 32.89], [0.94, 6.48, 30.52], [0.96, 8.11, 28.14], [2.45, 4.0, 37.75], [2.45, 5.63, 35.29], [0.97, 4.83, 32.89], [2.4, 4.06, 30.52], [2.41, 5.73, 28.07], [0.97, 1.57, 37.75], [0.97, 3.2, 35.29], [2.44, 2.39, 32.89], [0.95, 1.61, 30.51], [0.87, 3.28, 28.18]], "largest_force_eV_per_A": 0.027}, "notes_on_the_results": {"known_limit": "Against measurements of liquid metals on crystals with a gap, this method's works of separation did worse than predicting no change. They are those of ideal, clean faces, and can be many times the measured ones, above all on diamond, SiC and nitrides. ", "warnings": ["The Fermi level has reached r²SCAN's own conduction band, whose carriers hold it back, so the barriers are less sure. The edges are read just behind the relaxed atoms."]}, "run_times": ["structure search with the learned potential PET-MAD and D3 (148 atoms): 283 s on 16 vCPUs (AMD EPYC).", "r²SCAN+rVV10 potentials and edges of a bulk crystal in our DFT code (6 atoms): 4 s on 16 vCPUs (AMD EPYC).", "HSE06 band edges of a bulk crystal in our DFT code (6 atoms): 6 s on 16 vCPUs (AMD EPYC).", "r²SCAN+rVV10 relaxation of a slab in our DFT code, 3 runs (40 to 148 atoms): 58 to 938 s each on 16 vCPUs (AMD EPYC, Intel Xeon).", "r²SCAN+rVV10 single point of a slab in our DFT code, 3 runs (40 to 148 atoms): 58 to 377 s each on 16 vCPUs (AMD EPYC)."]}